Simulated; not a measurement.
{"property": "migration barrier, by several methods", "host": "GaN", "host_structure": "wurtzite", "defect": "vacancy of N", "charge": 3, "unpaired_electrons": 0, "definition": "One hop of an atom of N into the fully charged vacancy, over the second shortest distance between two sites of that element (in r²SCAN's perfect crystal, 3.18 Å), counted from the lower of its two ends. It had one elastic band, and no other path or form was sought, so it needn't be the barrier to long-range diffusion. That charge needn't be the stable one. This hop runs at 90° to the c axis, which lies along z.", "in_every_method": "The structures are r²SCAN's, in fixed supercells on the host's r²SCAN lattice, and the other methods' values are at those. A method shares the doubts of those that it builds on. There is no zero-point, thermal or spin–orbit term, and the two functionals have no added dispersion term. The supercells have no spin polarisation. A charged cell has a uniform background, and no correction, which would nearly cancel in a barrier.", "check_against_measurements": "The measured barriers were in cubic halides, LiH, MgO and SrTiO₃, and all but one were under 1 eV, so they say little of other oxides, nitrides or higher charges, whose errors may be several times as large.", "methods": [{"method": "r²SCAN", "program": "dft", "how": "Plane-wave PAW DFT at 520 eV, in 300 sites. The structures were relaxed with one mean-value k-point, and the value is from single points with 2×2×2 k-points.", "known_error": "It missed 18 measured barriers of vacancies in simple salts and oxides by 0.10 eV on average (at worst 0.34 too low).", "barrier_eV": 2.53, "energies_of_the_band's_images_as_relaxed_eV": [0.0, 0.69, 1.68, 2.52, 1.85, 0.69, 0.0]}, {"method": "HSE06", "program": "dft", "how": "r²SCAN's value, plus the change from r²SCAN to HSE06 in self-consistent single points, in 96 sites at 520 eV with 2×2×2 k-points.", "known_error": "It missed 18 measured barriers of vacancies in simple salts and oxides by 0.12 eV on average (at worst 0.38 too low).", "barrier_eV": 2.58}, {"method": "RPA+ on r²SCAN's orbitals", "program": "dft", "how": "r²SCAN's value, plus the change from r²SCAN to exact exchange with random-phase correlation and a local short-range correction, evaluated once on r²SCAN's orbitals. That is for the whole cell of 96 sites at 500 eV, without the cores' correlation, at the one k-point (½, ½, 0).", "known_error": "It missed 18 measured barriers of vacancies in simple salts and oxides by 0.09 eV on average (at worst 0.33 too low). Another k-point moved its change by up to 0.24 eV in a test with a small gap, and by 0.03 or less in four others.", "barrier_eV": 2.5, "each_run_with_its_scf": ["28.5 minutes on 32 vCPUs, with 26 GiB", "28.4 minutes on 32 vCPUs, with 26 GiB"]}, {"method": "RPA+ on HSE06's orbitals", "program": "dft", "how": "HSE06's value, plus the change from HSE06 to exact exchange with random-phase correlation and a local short-range correction, evaluated once on HSE06's orbitals. That is for the whole cell of 96 sites at 500 eV, without the cores' correlation, at the one k-point (½, ½, 0).", "known_error": "It missed 18 measured barriers of vacancies in simple salts and oxides by 0.09 eV on average (at worst 0.34 too low). Other k-points moved its change by up to 0.05 eV in five hops in Si and Ge.", "barrier_eV": 2.52, "each_run_with_its_scf": ["27.4 minutes on 32 vCPUs, with 34 GiB", "33.4 minutes on 32 vCPUs, with 34 GiB"]}, {"method": "CCSD(T) embedded in RPA+", "program": "dft", "how": "The value in RPA+ on HSE06's orbitals, plus the change when coupled cluster with singles, doubles and perturbative triples replaces it for 58 electrons on and around 1 N and 5 Ga, in the same cell and at the same k-point. It keeps about 8 to 11 virtual natural orbitals for each occupied one, with an MP2 correction for more. The rest of the crystal stays in RPA+.", "known_error": "It missed 18 measured barriers of vacancies in simple salts and oxides by 0.09 eV on average (at worst 0.34 too low). A larger region or more virtual orbitals moved it by up to 0.03 eV in five simple closed-shell hops.", "barrier_eV": 2.56, "each_run_with_its_scf_and_rpa": ["77.4 minutes on 32 vCPUs, with 39 GiB", "79.2 minutes on 32 vCPUs, with 39 GiB"]}], "warnings_in_those_runs": {"correlation_precision": "With these settings, the correlated method runs partly below double precision."}, "structures": {"about": "r²SCAN's places in the smaller cell, in Å, of the atoms near the change, at the minimum and then at the saddle, where like atoms are paired by nearness. A star marks CCSD(T)'s region.", "unit_cell_ang": [[3.183, 0.0, 0.0], [-1.592, 2.757, 0.0], [0.0, 0.0, 5.183]], "supercell_ang": [[0.0, 0.0, -10.367], [9.549, -5.513, 0.0], [-9.549, -5.513, 0.0]], "atoms": ["N* 0.00 0.00 0.00 → -1.60 0.43 -0.20", "Ga* -1.27 -1.12 0.78 → -1.60 -1.11 0.78", "Ga* 0.00 1.83 0.67 → -0.19 1.93 0.62", "Ga* 0.01 0.00 -1.96 → -0.14 0.04 -2.10", "Ga* 1.63 -0.94 0.65 → 1.92 -1.13 0.79", "Ga* -3.19 2.20 0.78 → -3.00 1.93 0.62", "Ga -3.19 -0.01 -2.39 → -3.05 0.04 -2.10", "N -1.59 2.75 0.00 → -1.60 3.02 -0.04", "N -1.58 -0.94 -2.59 → -1.60 -1.00 -2.69", "Ga -1.58 2.76 -1.96 → -1.60 2.83 -1.97", "N -0.01 1.83 -2.58 → -0.03 1.86 -2.60", "N 1.58 2.74 0.01 → 1.52 2.66 0.01", "N 1.59 -0.93 -2.58 → 1.52 -0.89 -2.51", "N 3.18 -0.01 -0.01 → 3.21 -0.04 0.00", "N 1.59 -0.93 2.60 → 1.59 -0.94 2.62", "N 0.00 1.83 2.61 → -0.03 1.80 2.55", "N -1.59 -0.93 2.62 → -1.60 -0.99 2.65", "N 1.59 -2.77 0.01 → 1.62 -2.79 0.01", "N -3.19 1.85 -2.59 → -3.16 1.86 -2.60", "N -1.60 -2.78 0.00 → -1.60 -2.81 0.01", "Ga 0.03 0.01 3.27 → -0.01 0.00 3.24"]}, "run_times": ["r²SCAN relaxation of the crystal, in the DFT code (4 atoms): 11 s on 16 vCPUs (AMD EPYC).", "r²SCAN relaxation, in the DFT code, 4 runs (95 to 299 atoms): 33 to 169 s each on 16 vCPUs (AMD EPYC).", "r²SCAN elastic band, in the DFT code, 2 runs (95 to 299 atoms): 50 to 442 s each on 32 vCPUs (AMD EPYC).", "r²SCAN single point, in the DFT code, 4 runs (95 to 299 atoms): 23 to 293 s each on 16 vCPUs (AMD EPYC).", "HSE06 single point, in the DFT code, 2 runs (95 atoms): 161 to 164 s each on 16 vCPUs (AMD EPYC).", "RPA+ single point on r²SCAN's orbitals, in the DFT code, 2 runs (95 atoms): 1,703 to 1,713 s each on 32 vCPUs (AMD EPYC).", "RPA+ single point on HSE06's orbitals, in the DFT code, 2 runs (95 atoms): 1,643 to 2,002 s each on 32 vCPUs (AMD EPYC).", "CCSD(T) within RPA+ single point on HSE06's orbitals, in the DFT code, 2 runs (95 atoms): 4,648 to 4,751 s each on 32 vCPUs (AMD EPYC)."]}